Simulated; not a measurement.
{"formula": "Fr4HfSe4", "space_group": "I-42m", "property": "relaxed structure and formation energy", "method": {"name": "r²SCAN+rVV10", "program": "dft", "known_error": "On compounds with a large volume per atom in our tests, it missed measured formation enthalpies by 0.06 eV per atom and volumes by 1.7% on average."}, "notes": ["A learned potential took the relaxation's first steps, and DFT finished it. No distortion of lower symmetry was looked for, except any that an order of spins or orbitals brings, so the crystal may be unstable against one.", "The values with spin–orbit coupling rest on a further run, with no atom moved. All the others leave it out.", "The hull is built from a list of measured and predicted phases of these elements, in the same method. Most of those were relaxed by a learned potential and then loosely by DFT, which in a few left the potential's cell as it was.", "Our list of phases has no other structure of this formula, so none was compared.", "Nearly all the compounds of Fr from which the hull is built are copies of like elements' compounds, so a missing competing phase is likelier than usual.", "Francium has no stable isotope, so this crystal is radioactive.", "The gap in r²SCAN+rVV10 is typically 20 to 30% too narrow, by our tests.", "With spin–orbit coupling a gap in r²SCAN+rVV10 is usually too narrow, so it needn't be nearer the real one than the gap without."], "values": {"formation_energy_eV_per_atom": -1.465, "energy_above_hull_meV_per_atom": 0, "band_gap_eV": 2.75, "gap_is_direct": true, "least_direct_gap_eV": 2.75, "density_g_per_cm3": 5.86, "volume_Å3_per_atom": 43.69, "magnetic_order": "none", "formation_energy_with_spin_orbit_eV_per_atom": -1.469, "band_gap_with_spin_orbit_eV": 2.64, "least_direct_gap_with_spin_orbit_eV": 2.74, "dimensions_of_bonding": 3, "is_polar": false, "nearest_neighbours_Å": {"Hf–Se": 2.51, "Fr–Se": 3.7}, "neighbours": {"Fr": "6 Se at 3.70 to 3.83 Å and 1 Hf at 3.82 Å", "Hf": "4 Se at 2.51 Å [HfSe₄ tetrahedron]", "Se": "1 Hf at 2.51 Å and 6 Fr at 3.70 to 3.83 Å"}, "lowest_mixture_of_other_formulas": [{"formula": "Fr2HfSe3", "space_group": "Cmcm", "share_of_atoms": 0.667, "formation_energy_eV_per_atom": -1.579, "structure_is_by_analogy": true}, {"formula": "Fr2Se", "space_group": "Pnma", "share_of_atoms": 0.333, "formation_energy_eV_per_atom": -1.234, "structure_is_by_analogy": true}], "energy_above_that_mixture_meV_per_atom": -1}, "structure": {"cell": {"a": 7.346, "c": 14.573}, "sites": [["Fr", "8i", 0.1938, 0.1938, 0.3547], ["Hf", "2a", 0, 0, 0], ["Se", "8i", 0.1961, 0.1961, 0.101]], "relaxed_in": "r²SCAN+rVV10", "before_relaxation": {"source": "a guess, made by putting other elements into another crystal's structure, with its cell estimated from like compounds, by learned potentials and a fit to DFT's volumes", "space_group": "I-42m", "cell": {"a": 7.438, "c": 14.609}, "sites": [["Fr", "8i", 0.1944, 0.1944, 0.3575], ["Hf", "2a", 0, 0, 0], ["Se", "8i", 0.1966, 0.1966, 0.1033]]}}, "notes_on_the_results": {"notes": ["The formation energy is relative to bcc Fr (a calculated form, as the solid has never been made), hcp Hf and trigonal Se.", "The relaxed crystal is itself among the listed phases, one built by analogy with a form of Cs₄HfSe₄.", "No moments survive from a start with parallel spins.", "The band gap is direct, at Γ. The valence bands are as high at the zone-boundary point k = (0, 0, 1), to within 0.01 eV. Here k is in the reciprocal axes of the conventional cell."]}, "run_times": {"relaxation_and_ground_state": ["The learned potential PET-MAD, first guess at the structure, which DFT may not use (9 atoms): 9 s on 4 vCPUs (AMD EPYC).", "r²SCAN+rVV10 single point, 2 runs (9 atoms): 54 s (16 k-points) and 2.1 min (3×3×3 k-mesh, spin-polarised) on 4 vCPUs (Intel Xeon).", "r²SCAN+rVV10 relaxation (9 atoms, 3×3×3 k-mesh, 8 steps): 7.6 min on 4 vCPUs (Intel Xeon).", "r²SCAN+rVV10 relaxation (9 atoms, 5×5×5 k-mesh, 2 steps): 48 s on 16 vCPUs (Intel Xeon).", "r²SCAN+rVV10 single point with band energies, 2 runs (9 atoms, 3×3×3 k-mesh): 82 s (bands at 15 k-points) and 1.8 min (bands at 40 k-points) on 4 vCPUs (Intel Xeon).", "r²SCAN+rVV10+SOC single point with band energies, 2 runs (9 atoms, 16 k-points): 27 s (bands at 7 k-points) and 4.5 min (with a search for the band edges over many further k-points) on 16 vCPUs.", "Together these used 2.5 vCPU-hours."]}}